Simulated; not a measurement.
{"property": "segregation of a dopant, solute or vacancy to a planar fault", "host": "Ta", "host_structure": "bcc", "fault": "coherent twin boundary on (1 1 2)", "guest": "Au on a site of Ta", "series": ["Guests on sites of Ta at the coherent twin boundary on (1 1 2) in bcc Ta"], "definition": "A segregation energy is that of the cell with the guest at a site, less that with it at the reference, 8.8 Å from the fault's middle. A negative one means that the fault binds the guest. The crystal is mirrored across the boundary. As the clean fault relaxed, its two sides moved 0.5 Å sideways from the ideal structure's.", "method": "r²SCAN, with plane waves and PAW, in a fixed periodic cell of 156 sites, in which the faults lie 18 Å apart and the guest 9.3 Å from its images. The learned potential PET-MAD, which knows no charge, relaxed 15 starts, with the guest or its neighbours pushed off each site. r²SCAN relaxed every atom, from each ideal site, keeping each start's symmetry, with each grain's centre held sideways. The plane waves faded out smoothly about a cutoff of 420 eV, with Gaussian smearing of 0.2 eV, and energies are taken to zero width. It was relaxed on 4×4×1 k-points, and its energy is on 7×6×2 (generalised). The DFT code's search for lower electronic states ran on each final structure, on the coarser mesh, and included magnetic ones. PBEsol and RPBE repeated the main sites as single points on r²SCAN's structures, at 330 and 330 eV. The structures were scaled by 0.993 for PBEsol and 1.010 for RPBE, which brings the pure host to that functional's own volume. There is no spin–orbit coupling, and no vibration or temperature. Neighbours are listed out to 3.49 Å, or to 1.22 times the nearest one's distance if that is more.", "known_errors": "These segregation energies haven't been checked against measurements. Wider or longer cells, or denser k-meshes, moved the energies of ten substitutional solutes in nonmagnetic elemental metals by 0.005 eV (5%) on average, and at most by 0.02. Larger cells weren't tried in compounds. A search with three times the starts and no symmetry changed one of 13 cases drawn at random, none of them an interstitial, by over 0.01 eV. That was Ni in TiN, by 0.06, which can leave its site in several directions. A metal's expansion is an estimate, corrected by the finer mesh's stress and a guessed stiffness, and can differ by 0.05 Å from its relaxed structure's.", "segregation_energy_on_the_site_nearest_the_fault's_middle_eV": {"r2SCAN": 0.042, "PBEsol": -0.008, "RPBE": 0.018}, "agreement": "A method is within 0.01 of zero, so the sign is unsure. They span 0.05, or 221% of their mean size.", "sites": [{"height_ang": -0.67, "segregation_energy_eV": {"r2SCAN": 0.042, "PBEsol": -0.008, "RPBE": 0.018}, "r2SCAN": {"without_the_guest": {"neighbours_ang": "1 Ta at 2.810, 2 Ta at 2.856, 2 Ta at 2.862, 1 Ta at 2.909, 4 Ta at 3.054, 1 Ta at 3.258, 2 Ta at 3.385", "bader_charge_e": 0.02}, "neighbours_ang": "3 Ta at 2.860, 2 Ta at 2.886, 1 Ta at 2.895, 2 Ta at 3.073, 2 Ta at 3.088, 1 Ta at 3.218, 2 Ta at 3.382", "move_off_the_site_ang": 0.06, "bader_charge_e": -1.6, "segregation_on_the_coarser_mesh_eV": 0.062}}, {"height_ang": -2.08, "segregation_energy_eV": {"r2SCAN": 0.184, "PBEsol": 0.158, "RPBE": 0.139}, "r2SCAN": {"without_the_guest": {"neighbours_ang": "1 Ta at 2.810, 1 Ta at 2.824, 2 Ta at 2.843, 2 Ta at 2.856, 2 Ta at 2.862, 1 Ta at 3.281, 2 Ta at 3.289, 2 Ta at 3.385", "bader_charge_e": -0.04}, "neighbours_ang": "1 Ta at 2.857, 2 Ta at 2.862, 1 Ta at 2.869, 1 Ta at 2.879, 1 Ta at 2.892, 2 Ta at 2.918, 1 Ta at 3.229, 2 Ta at 3.290, 2 Ta at 3.398", "move_off_the_site_ang": 0.08, "bader_charge_e": -1.62, "segregation_on_the_coarser_mesh_eV": 0.199}}, {"height_ang": -3.38, "segregation_energy_eV": {"r2SCAN": 0.142}, "r2SCAN": {"without_the_guest": {"neighbours_ang": "2 Ta at 2.843, 3 Ta at 2.862, 2 Ta at 2.868, 1 Ta at 2.909, 1 Ta at 3.258, 2 Ta at 3.289, 2 Ta at 3.301, 1 Ta at 3.318", "bader_charge_e": 0.02}, "neighbours_ang": "3 Ta at 2.889, 3 Ta at 2.901, 1 Ta at 2.908, 1 Ta at 2.949, 1 Ta at 3.267, 2 Ta at 3.283, 3 Ta at 3.320", "move_off_the_site_ang": 0.01, "bader_charge_e": -1.62, "segregation_on_the_coarser_mesh_eV": 0.154}}, {"height_ang": -7.44, "segregation_energy_eV": {"r2SCAN": -0.01}, "r2SCAN": {"without_the_guest": {"neighbours_ang": "7 Ta at 2.862, 1 Ta at 2.866, 3 Ta at 3.302, 3 Ta at 3.309", "bader_charge_e": 0.0}, "neighbours_ang": "7 Ta at 2.899, 1 Ta at 2.907, 1 Ta at 3.309, 3 Ta at 3.318, 2 Ta at 3.322", "move_off_the_site_ang": 0.01, "bader_charge_e": -1.64, "segregation_on_the_coarser_mesh_eV": -0.008}}, {"height_ang": -8.79, "role": "the reference", "stands_at_eV": 0.0, "r2SCAN": {"without_the_guest": {"neighbours_ang": "8 Ta at 2.862, 6 Ta at 3.307", "bader_charge_e": 0.0}, "neighbours_ang": "8 Ta at 2.900, 2 Ta at 3.309, 4 Ta at 3.322", "move_off_the_site_ang": 0.0, "bader_charge_e": -1.64}}], "relaxation_volume_at_the_reference_from_the_cell's_pressure_r2SCAN_ang3": -2.0, "clean_fault_r2SCAN": {"energy_mJ_per_m2": 255, "expansion_along_the_normal_ang": 0.04, "volume_for_each_site_ang3": 18.09}, "perfect_crystal_r2SCAN": {"space_group": "Im-3m (229)", "unstrained_cell_to_which_the_indices_refer": {"a_ang": 3.305, "b_ang": 3.305, "c_ang": 3.305, "alpha": 90.0, "beta": 90.0, "gamma": 90.0}, "bulk_modulus_at_fixed_shape_and_sites_GPa": 200}, "structures_r2SCAN": {"about": "The atoms are those nearest the guest, in Å from it, with z along the fault's normal.", "cell_ang": [[0.0, -9.348, 0.0], [8.587, 4.674, 0.0], [0.0, 0.0, 35.15]], "at_a_height_of_-0.67_ang": ["Au 0.000 0.000 0.000", "Ta 0.855 -2.364 -1.363", "Ta 0.855 2.364 -1.363", "Ta -0.578 0.000 2.803", "Ta -1.065 0.000 -2.681", "Ta -2.888 0.000 0.050", "Ta 2.893 0.000 0.096", "Ta 1.431 -2.325 1.409", "Ta 1.431 2.325 1.409", "Ta -1.451 2.333 1.408", "Ta -1.451 -2.333 1.408", "Ta 1.830 0.000 -2.647", "Ta -2.016 2.358 -1.348", "Ta -2.016 -2.358 -1.348", "Ta 2.298 0.000 2.847", "Ta -3.429 0.000 2.797", "Ta 3.703 -2.328 -1.322", "Ta 3.703 2.328 -1.322", "Ta -0.093 -2.335 -3.990", "Ta -0.093 2.335 -3.990", "Ta 0.006 4.674 0.077", "Ta -3.909 0.000 -2.639", "Ta 0.362 -2.329 4.096", "Ta 0.362 2.329 4.096", "Ta 4.290 2.340 1.415"], "at_the_reference": ["Au 0.000 0.000 0.000", "Ta 0.971 0.000 2.731", "Ta -0.971 0.000 -2.731", "Ta 0.965 -2.369 -1.366", "Ta -0.965 2.369 1.366", "Ta 0.965 2.369 -1.366", "Ta -0.965 -2.369 1.366", "Ta 2.902 0.000 0.000", "Ta -2.902 0.000 0.000", "Ta 1.908 0.000 -2.704", "Ta -1.908 0.000 2.704", "Ta 1.924 -2.347 1.352", "Ta -1.924 2.347 -1.352", "Ta 1.924 2.347 1.352", "Ta -1.924 -2.347 -1.352", "Ta 0.009 -2.335 4.033", "Ta -0.009 -2.335 -4.033", "Ta 0.009 2.335 4.033", "Ta -0.009 2.335 -4.033", "Ta 3.811 0.000 2.688", "Ta -3.811 0.000 -2.688", "Ta -3.810 2.337 1.338", "Ta 3.810 -2.337 -1.338", "Ta -3.810 -2.337 1.338", "Ta 3.810 2.337 -1.338", "Ta 0.000 -4.674 0.000"]}, "run_times": ["r²SCAN relaxation of the perfect crystal, in the DFT code (1 atoms): 18 s on 8 vCPUs (AMD EPYC).", "a search of a boundary's structures on the learned potential PET-MAD (26 atoms): 58 s on 16 vCPUs (AMD EPYC).", "r²SCAN relaxation of a fault, with single points of it and of the perfect crystal, in the DFT code, in which at least one calculation stopped for want of memory (26 atoms): 2,275 s on 16 vCPUs (AMD EPYC).", "a search of a guest's sites and forms on the learned potential PET-MAD (156 atoms): 28 s on 16 vCPUs (AMD EPYC).", "r²SCAN runs of the wide cell without a guest, in the DFT code, 2 runs (156 atoms): 257 to 1,662 s each on 16 vCPUs (AMD EPYC).", "r²SCAN relaxation and single point of a guest at one site, in the DFT code, 5 runs (156 atoms): 1,996 to 4,225 s each on 32 vCPUs (AMD EPYC, AMD EPYC 9755, Intel Xeon).", "PBEsol search for the perfect crystal's volume, in the DFT code (1 atoms): 7 s on 8 vCPUs (AMD EPYC).", "PBEsol single points on r²SCAN's structures, in the DFT code, 3 runs (156 atoms): 2,030 to 3,902 s each on 16 vCPUs (AMD EPYC 9755, Intel Xeon 6975P-C).", "RPBE search for the perfect crystal's volume, in the DFT code (1 atoms): 6 s on 8 vCPUs (AMD EPYC).", "RPBE single points on r²SCAN's structures, in the DFT code, 3 runs (156 atoms): 2,505 to 3,356 s each on 16 vCPUs (Intel Xeon, Intel Xeon 6975P-C)."]}